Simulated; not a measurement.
{"property": "nucleation of a metal on a surface: a small cluster", "metal": "Ir", "atoms": 2, "substrate": "bare bixbyite In₂O₃(111)", "series": ["Ir clusters on bare bixbyite In₂O₃(111), by the number of atoms", "Clusters of 2 atoms on bare bixbyite In₂O₃(111), by the metal", "Clusters of 2 Ir atoms, by the substrate"], "slab": "The slab was cut from the bulk crystal, with 3 trilayers, of which the lowest is held. Its back is bare and relaxed. Its cell has 120 atoms. A metal can give electrons to this oxide's low empty band. Its energies would then depend more on the cell, the k-mesh and any self-trapping, which weren't tested here.", "method": "Plane-wave PAW DFT, with a dipole correction, a 2×2 k-mesh and 0.03 eV of Gaussian smearing, from which the energies are extrapolated to none. r²SCAN+rVV10 (cutoff 570 eV) chose the structures. PBEsol (510 eV) and rev-vdW-DF2 (510 eV) relaxed those again wherever they give a value, with no wider search. All are on r²SCAN+rVV10's lattice. HSE06+D3(BJ) (510 eV) gives single points on r²SCAN+rVV10's structures. In the DFT code each final energy had a search for lower electronic states with collinear spins, which doesn't try every magnetic order. There is no spin–orbit, zero-point or thermal term, and no vibrations were calculated. The free atom is in each method's lowest state, which needn't be the real atom's.", "search": "The learned potentials PET-MAD-S v1.6.0 and PET-OMat-S v1.0.0 (with D3) and a third one relaxed 430 random, grown and altered starts, and any that split or came within 4.3 Å of its periodic image was dropped. r²SCAN+rVV10 at 450 eV on a 1×1 k-mesh shifted off Γ began to relax 8 of their low structures, and went on with 3, of which 2 had the full settings. A potential also chose some of the relaxations' steps, but every structure here ends on DFT's own forces (at most 0.06 eV/Å, or 0.08 in the other relaxed methods).", "definitions": "On the learned potentials most of this metal's clusters break bonds of this surface, so flat and heaped ones aren't compared. The energies are of the lowest structure that was met by relaxing clusters onto the surface, and include any reaction, so the binding against free atoms is only a lower bound. A positive binding is a gain.", "known_errors": "This method missed our own marks against measurements. In r²SCAN+rVV10, dimers' binding on metals had a median error of 47% (0.09 eV; always guessing the measured median gives 34%), too strong in 6 of 14, with the right sign in 10 of 11 changes over 0.1 eV. Lone atoms' binding, nearly all on metals, had a median error of 26% (0.53 eV; always guessing the measured median gives 15%), too strong in 21 of 26, with the right sign in 48 of 62 changes over 0.1 eV. Whether the flat cluster of six is the lower gave the observed wetting in 50 of 59 pairs, and wrongly said 'wets' in 9 and 'does not wet' in 0, while guessing that metals alone are wetted gets 50. No nitride, silica or passivated face was among these. A search of twice the effort from another seed, on 5 random pairs of this sort, ended over 0.1 eV lower for 3 of 10 structures and as much higher for 1 (by at most 0.6 eV, or 4% of that one's binding against free atoms).", "doubts": ["Some of these results are doubtful; see the notes after them."], "energies_eV": {"energy per atom over the bulk metal": {"r²SCAN+rVV10": 2.58, "PBEsol": 2.5, "rev-vdW-DF2": 2.43}, "binding per atom, against free atoms": {"r²SCAN+rVV10": 4.99, "PBEsol": 5.88, "rev-vdW-DF2": 5.28, "HSE06+D3(BJ)": 4.58}}, "structures_in_r²SCAN+rVV10": {"surface_cell_ang": [[14.32, 0.0], [-7.16, 12.4]], "lowest": {"shape": "a line", "distances_between_neighbours_ang": [2.31], "each_atom's_nearest_in_the_slab_ang": ["O 1.82", "O 1.82"], "heights_over_the_clean_slab's_highest_atom_but_H_ang": [0.5, 0.66], "slab_bonds_parted": {"In–O": 3}, "largest_move_of_a_slab_atom_but_H_ang": 1.93, "bader_charge_e": 0.07, "atoms'_Hirshfeld_moments_muB": [0.0, 0.0], "moment_of_the_cell_muB": 0.0, "highest_filled_and_lowest_empty_level_on_the_mesh_from_the_vacuum_eV": [-6.3, -5.28], "binding_within_the_cluster_lifted_off_and_frozen_eV": 3.94, "binding_of_that_frozen_cluster_to_the_slab_eV": 6.05, "distance_to_its_periodic_image_ang": 12.0, "atoms_from_its_middle_ang": ["Ir 0.50 1.04 -0.08", "Ir -0.50 -1.04 0.08"], "nearest_slab_atoms_ang": ["O -1.44 -2.55 0.42", "O 2.14 1.77 0.22", "In -1.08 2.37 -1.62", "In 1.39 -0.86 -1.81", "In -2.75 -0.78 -1.37", "In 2.50 2.37 -1.84", "In -0.56 -3.64 -1.39", "O 0.88 3.81 -1.96"]}}, "states_in_HSE06+D3(BJ)": {"lowest": {"moment_of_the_cell_muB": 0.0, "highest_filled_and_lowest_empty_level_on_the_mesh_from_the_vacuum_eV": [-6.82, -5.02]}, "clean slab": {"band_edges_from_the_vacuum_on_a_3x3_mesh_through_Gamma_eV": [-7.18, -4.8]}}, "lone_adatom": {"in_r²SCAN+rVV10": {"each_atom's_nearest_in_the_slab_ang": ["O 1.85, O 1.93"], "heights_over_the_clean_slab's_highest_atom_but_H_ang": [0.85], "slab_bonds_parted": {"In–O": 3}, "largest_move_of_a_slab_atom_but_H_ang": 1.45, "bader_charge_e": 0.45, "atoms'_Hirshfeld_moments_muB": [1.3], "moment_of_the_cell_muB": 2.0, "work_function_eV": 4.52}}, "free_atom's_unpaired_electrons": {"r²SCAN+rVV10": 3.0, "PBEsol": 3.0, "rev-vdW-DF2": 3.0, "HSE06+D3(BJ)": 3.0}, "bulk_metal_cohesive_energy_eV": {"r²SCAN+rVV10": 7.58, "PBEsol": 8.38, "rev-vdW-DF2": 7.71}, "clean_slab_in_r²SCAN+rVV10": {"band_edges_from_the_vacuum_on_a_3x3_mesh_through_Gamma_eV": [-6.5, -5.1]}, "notes_on_the_results": {"doubts": ["Where a surface reacts, a wider search often finds a lower lone adatom, and this one has had none. So no binding of a lone adatom, or against one, is given.", "On the learned potentials, bonds of the slab parted under 81% of the clusters of four that were let down on it. Such structures are many, so a lower one may well have been missed, for the lone adatom too."]}, "run_times": ["relaxations with a learned potential, and not DFT, 3 runs (121 to 122 atoms): 4 to 8 s each on one shared H100.", "search for a cluster's structures on the learned potential PET-MAD-S v1.6.0, 2 runs (121 to 122 atoms): 502 to 958 s each on 8 vCPUs (Intel Xeon).", "search for a cluster's structures on the learned potential PET-OMat-S v1.0.0, 2 runs (121 to 122 atoms): 389 to 1,036 s each on 8 vCPUs (AMD EPYC, Intel Xeon).", "r²SCAN+rVV10 points of a first look at a cluster, in the DFT code, 11 runs (121 to 122 atoms): 284 to 806 s each on 8 vCPUs (AMD EPYC, AMD EPYC 9755, Intel Xeon).", "r²SCAN+rVV10 points of a first look at a cluster (first steps chosen on PET-MAD-S v1.6.0, corrected to them), in the DFT code, 3 runs (121 to 122 atoms): 488 to 632 s each on 8 vCPUs (AMD EPYC 9755).", "r²SCAN+rVV10 points of a first look at a cluster (first steps chosen on PET-OMat-S v1.0.0, corrected to them), in the DFT code, 2 runs (121 to 122 atoms): 460 to 696 s each on 8 vCPUs (AMD EPYC 9755, Intel Xeon).", "r²SCAN+rVV10 points that relax a cluster, in the DFT code, 4 runs (121 to 122 atoms): 65 to 188 s each on 8 vCPUs (AMD EPYC, AMD EPYC 9755).", "r²SCAN+rVV10 points that relax a cluster, with the search for lower states, in the DFT code, 2 runs (122 atoms): 1,921 to 2,898 s each on 16 vCPUs (Intel Xeon).", "PBEsol points that relax a cluster, with the search for lower states, in the DFT code (122 atoms): 419 s on 16 vCPUs (Intel Xeon).", "rev-vdW-DF2 points that relax a cluster, with the search for lower states, in the DFT code (122 atoms): 816 s on 16 vCPUs (Intel Xeon).", "HSE06+D3(BJ) single point of a cluster on its slab, with the search for lower states, in the DFT code, 2 runs (121 to 122 atoms): 4,618 to 4,894 s each on 32 vCPUs (AMD EPYC 9755).", "r²SCAN+rVV10 single points of a cluster lifted off its slab, with the search for lower states, in the DFT code (2 atoms): 202 s on 8 vCPUs (Intel Xeon).", "r²SCAN+rVV10 relaxation of a clean slab (120 atoms): 745 s on 16 vCPUs (AMD EPYC 9755).", "test of whether clusters break a slab's bonds, on the learned potential PET-MAD-S v1.6.0 (124 atoms): 220 s on 4 vCPUs (Intel Xeon).", "test of whether clusters break a slab's bonds, on the learned potential PET-OMat-S v1.0.0 (124 atoms): 170 s on 4 vCPUs (Intel Xeon).", "drawing of a cluster's random starts, 5 runs (121 to 123 atoms): 3 s each on 4 vCPUs (AMD EPYC).", "r²SCAN+rVV10 points that relax a cluster (first steps chosen on PET-MAD-S v1.6.0, corrected to them), in the DFT code (121 atoms): 488 s on 8 vCPUs (Intel Xeon).", "r²SCAN+rVV10 points that relax a cluster, with the search for lower states (first steps chosen on PET-MAD-S v1.6.0, corrected to them), in the DFT code (121 atoms): 1,195 s on 16 vCPUs (Intel Xeon).", "PBEsol relaxation of a clean slab, 2 runs (120 atoms): 39 to 640 s each on 16 vCPUs (AMD EPYC, Intel Xeon).", "PBEsol points that relax a cluster, with the search for lower states (first steps chosen on PET-MAD-S v1.6.0, corrected to them), in the DFT code (121 atoms): 667 s on 16 vCPUs (Intel Xeon 6975P-C).", "rev-vdW-DF2 relaxation of a clean slab, 2 runs (120 atoms): 103 to 261 s each on 16 vCPUs (AMD EPYC, Intel Xeon).", "rev-vdW-DF2 points that relax a cluster, with the search for lower states (first steps chosen on PET-MAD-S v1.6.0, corrected to them), in the DFT code (121 atoms): 495 s on 16 vCPUs (AMD EPYC).", "r²SCAN+rVV10 single point of a clean slab, with the search for lower states, in the DFT code (120 atoms): 225 s on 16 vCPUs (AMD EPYC).", "r²SCAN+rVV10 states of a free atom in the DFT code (1 atoms): 242 s on 8 vCPUs (AMD EPYC).", "r²SCAN+rVV10 relaxation of a bulk metal in the DFT code (1 atoms): 12 s on 8 vCPUs (AMD EPYC).", "r²SCAN+rVV10 single point of a clean slab, for its band edges, in the DFT code (120 atoms): 33 s on 32 vCPUs (AMD EPYC).", "PBEsol single point of a clean slab, with the search for lower states, in the DFT code (120 atoms): 249 s on 16 vCPUs (Intel Xeon 6975P-C).", "PBEsol states of a free atom in the DFT code (1 atoms): 33 s on 8 vCPUs (AMD EPYC).", "PBEsol relaxation of a bulk metal in the DFT code (1 atoms): 8 s on 8 vCPUs (AMD EPYC).", "rev-vdW-DF2 single point of a clean slab, with the search for lower states, in the DFT code (120 atoms): 457 s on 16 vCPUs (Intel Xeon).", "rev-vdW-DF2 states of a free atom in the DFT code (1 atoms): 81 s on 8 vCPUs (AMD EPYC).", "rev-vdW-DF2 relaxation of a bulk metal in the DFT code (1 atoms): 10 s on 8 vCPUs (AMD EPYC).", "HSE06+D3(BJ) single point of a clean slab, with the search for lower states, in the DFT code (120 atoms): 1,330 s on 32 vCPUs (AMD EPYC).", "HSE06+D3(BJ) states of a free atom in the DFT code (1 atoms): 86 s on 8 vCPUs (AMD EPYC).", "HSE06+D3(BJ) single point of a clean slab, for its band edges, in the DFT code (120 atoms): 522 s on 32 vCPUs (AMD EPYC 9755)."]}